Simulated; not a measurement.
{"series": "Adsorption of AlMe2Cl on bare TiO₂ and SrTiO₃", "what_changes": "the form and face", "about": "These values are gathered from the members' own records, and the series may have further members that aren't given here. A pair of members is compared in the methods that have both. The methods disagree on it if two put it in opposite orders, each by more than any stated margin, and it's otherwise too close to tell if one is within that margin. Signs are counted likewise. A percentage is null where the mean size is within the margin. Agreement between methods doesn't show that they're right.", "quantities": [{"quantity": "adsorption energy, in eV", "methods_and_checks": ["Plane-wave PAW DFT, with one adsorbate in a periodic slab's cell. A learned potential proposed the poses, r²SCAN+rVV10 relaxed the best, and the other functionals took its lowest structure, which they relaxed again on metals and left as it was elsewhere, so another form may be lower in them. Each value is for the lowest structure found in which the adsorbate stays whole, counted from the clean slab and the free adsorbate, and is negative for binding. A member that reacted in every start, or in effect in its lowest structure, is missing. Reactions weren't searched for and no barrier was calculated, so a member with no remark on a lower product may be only metastable too. Members can also differ in their cell, as each one's coverage shows, and unlike surfaces in their slab's thickness and in how fully they're ended."], "members": [{"member": "bare rutile TiO₂(110)", "note": "0.9 per nm²; Cl bonded to the surface's Ti at 2.46 Å; counted from the monomer, though its vapour can be largely dimers; its class is unchecked against measurements", "r²SCAN+rVV10": -2.1, "rev-vdW-DF2": -1.81, "RPBE-D3": -1.73, "HSE06-D3": -2.27, "ωB97M-V": -2.12}, {"member": "bare anatase TiO₂(101)", "note": "0.9 per nm²; Cl bonded to the surface's Ti at 2.57 Å; counted from the monomer, though its vapour can be largely dimers; its class is unchecked against measurements", "r²SCAN+rVV10": -2.13, "rev-vdW-DF2": -1.81, "RPBE-D3": -1.8, "HSE06-D3": -2.24, "ωB97M-V": -2.12}, {"member": "bare anatase TiO₂(001)", "note": "0.8 per nm²; C bonded to the surface's Ti at 2.20 Å; counted from a metastable form of the clean slab; counted from the monomer, though its vapour can be largely dimers; the search also met a lower product of a reaction, at -4.09 eV in r²SCAN+rVV10; its class is unchecked against measurements", "r²SCAN+rVV10": -3.19, "rev-vdW-DF2": -2.54, "RPBE-D3": -2.31, "HSE06-D3": -3.35, "ωB97M-V": -3.11}, {"member": "bare tetragonal SrTiO₃(001), TiO₂-ended", "note": "0.8 per nm²; C bonded to the surface's Ti at 2.24 Å, with 1 Al–C bond much stretched; counted from the monomer, though its vapour can be largely dimers; the search also met a lower product of a reaction, at -3.47 eV in r²SCAN+rVV10; its class is unchecked against measurements; its own record has a doubt", "r²SCAN+rVV10": -2.85, "rev-vdW-DF2": -2.36, "RPBE-D3": -2.31, "HSE06-D3": -3.14, "ωB97M-V": -2.93}, {"member": "bare tetragonal SrTiO₃(001), SrO-ended", "note": "0.8 per nm²; Al bonded to the surface's O at 1.74 Å; counted from the monomer, though its vapour can be largely dimers; its class is unchecked against measurements", "r²SCAN+rVV10": -3.67, "rev-vdW-DF2": -3.27, "RPBE-D3": -3.33, "HSE06-D3": -3.92, "ωB97M-V": -3.72}], "agreement": {"margin": 0.05, "all methods": {"on_each_member's_sign": {"agree": 5, "disagree": 0}, "on_each_pair's_order": {"agree": 8, "disagree": 0, "too_close_to_tell": 2}}, "rev-vdW-DF2 against r²SCAN+rVV10": {"on_each_member's_sign": {"agree": 5, "disagree": 0}, "on_each_pair's_order": {"agree": 9, "disagree": 0, "too_close_to_tell": 1}, "mean_difference": 0.43, "mean_absolute_difference_as_percent_of_the_mean_size": 15.4, "mean_absolute_difference_in_changes_between_members_as_percent_of_their_mean_size": 21.2}, "RPBE-D3 against r²SCAN+rVV10": {"on_each_member's_sign": {"agree": 5, "disagree": 0}, "on_each_pair's_order": {"agree": 8, "disagree": 0, "too_close_to_tell": 2}, "mean_difference": 0.492, "mean_absolute_difference_as_percent_of_the_mean_size": 17.6, "mean_absolute_difference_in_changes_between_members_as_percent_of_their_mean_size": 31.0}, "HSE06-D3 against r²SCAN+rVV10": {"on_each_member's_sign": {"agree": 5, "disagree": 0}, "on_each_pair's_order": {"agree": 9, "disagree": 0, "too_close_to_tell": 1}, "mean_difference": -0.196, "mean_absolute_difference_as_percent_of_the_mean_size": 7.0, "mean_absolute_difference_in_changes_between_members_as_percent_of_their_mean_size": 10.7}, "ωB97M-V against r²SCAN+rVV10": {"on_each_member's_sign": {"agree": 5, "disagree": 0}, "on_each_pair's_order": {"agree": 9, "disagree": 0, "too_close_to_tell": 1}, "mean_difference": -0.012, "mean_absolute_difference_as_percent_of_the_mean_size": 1.7, "mean_absolute_difference_in_changes_between_members_as_percent_of_their_mean_size": 9.0}}}]}